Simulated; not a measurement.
{"formula": "LaGdV2O8", "space_group": "I-4m2", "property": "effective masses", "method": {"name": "r²SCAN without spin–orbit coupling or phonons, as the bare bands' conductivity masses, averaged over each edge's carriers at 300 K", "program": "The DFT code and BoltzTraP2 26.3.1", "known_error": "We have no test on magnets, whose masses depend strongly on the functional."}, "notes": ["A carrier's mass is the harmonic mean over directions.", "The distance to the next band is the least at one k-point, among the states within 0.1 eV of the edge.", "A density-of-states mass is that of one band with both spins which would hold as many carriers.", "Spin–orbit coupling on its heavy atoms can change the masses markedly.", "The moments are held in their order, which a real crystal may have lost at 300 K. Another order, even of nearly the same energy, can halve or double a heavy mass.", "Coordinates of k are in the reciprocal axes of the conventional cell.", "The remaining notes are on the crystal's structure and ground state.", "In a wide-gap oxide of Ti, V, Nb, Ta, Mo or W, the gap in r²SCAN is typically 0 to 15% below the measured edge of absorption, by our tests.", "r²SCAN can choose the wrong magnetic order, or give one to a crystal that really has none."], "caution": "The crystal's structure or ground state is in some doubt; see the notes after the results.", "values": {"electron_mass_mₑ": 1.2, "electron_masses_by_direction_mₑ": {"in the ab plane": 1.4, "along c": 1.0}, "electron_density_of_states_mass_mₑ": 0.8, "effective_density_of_conduction_states_at_300_K_per_cm3": 1.8e+19, "conduction_bottom_at": "Γ", "distance_to_the_next_conduction_band_of_its_spin_eV": 0.63, "distance_to_the_conduction_bottom_of_the_other_spin_eV": 0.07, "hole_mass_mₑ": 2.8, "hole_masses_by_direction_mₑ": {"in the ab plane": 2.4, "along c": 4.6}, "hole_density_of_states_mass_mₑ": 9.5, "effective_density_of_valence_states_at_300_K_per_cm3": 7.3e+20, "valence_top_at": "zone-boundary point k = (0.5, 0, 0.5)", "distance_to_the_next_valence_band_of_its_spin_eV": 0.0, "distance_to_the_valence_top_of_the_other_spin_eV": 0.02}, "structure": {"cell": {"a": 7.342, "c": 6.442}, "sites": [["La", "2a", 0, 0, 0], ["Gd", "2c", 0, 0.5, 0.25], ["V", "2b", 0, 0, 0.5], ["V", "2d", 0, 0.5, 0.75], ["O", "8i", 0.183, 0, 0.6649], ["O", "8i", 0.3237, 0, 0.0771]], "relaxed_in": "r²SCAN", "starting_structure": "a guess, made by putting other elements into another crystal's structure, and relaxing or resizing it with learned potentials"}, "ground_state": {"method": "r²SCAN", "program": "dft", "energy_above_hull_meV_per_atom": 10, "magnetic_order": "ferromagnetic", "kind_of_order_is_decided_in_this_method": false}, "notes_on_the_results": {"notes": ["The remaining notes are on the crystal's structure and ground state.", "The magnetic order is undecided, since the lowest states are too close to rank with confidence."]}, "run_times": {"this_property": ["r²SCAN single point with band energies, 6 runs (12 atoms, 256 k-points, spin-polarised): from 25 s (bands at 64 k-points) to 68 s (bands at 320 k-points) on 16 vCPUs (Intel Xeon), summing to 4.5 min.", "BoltzTraP2, band interpolation and Boltzmann transport (12 atoms, 14 bands, 558 irreducible k-points): 25 s on 4 vCPUs (Intel Xeon).", "Together these used 74 vCPU-minutes."]}}